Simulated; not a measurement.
{"formula": "TlHP2O6", "space_group": "P-1", "property": "orbital make-up of the electronic states", "method": {"name": "r²SCAN, with Löwdin's projections of the states", "program": "our DFT code", "known_error": "In our tests on 61 crystals, our DFT code and VASP agreed within 0.05 eV on a centre and 1 point on a share nine times in ten, but another choice of orbitals often changes a share by 10 to 60% of itself, and typically moves a centre by 0.1 eV, or by 0.3 for an early metal's d and 0.7 for a metal's p."}, "notes": ["Our DFT code projects the states on free atoms' orbitals, made orthogonal by Löwdin's method, and our own script averages over energy, so counts and shares are approximate.", "A shell's centre is the mean energy of the middle 80% of its filled states, over all its element's atoms, and its marks are the means around their 10% and 90% points. Its count includes its share of the bonds, so a formally empty shell has one too.", "Energies are from the valence-band top, and states are counted down to −12 eV, or −17 for Tl 6s. A shell may have gaps between its marks, so its centre is a mean and needn't be a level. Weight in a distant band can pull a mark far out, and the centre too.", "The shares of the highest filled and the lowest empty state are means over any states that are degenerate with them. Those within 0.3 eV can differ, since a flatter band nearby can outweigh that state.", "The rest of the states lies in shells that aren't named, such as most elements' outer s, or in no orbital, as between the atoms.", "These states are calculated without spin–orbit coupling, which would split Tl 6p.", "The remaining notes are on the crystal's structure and ground state.", "The gap in r²SCAN is typically 20 to 30% too narrow, by our tests.", "With spin–orbit coupling a gap in r²SCAN is usually too narrow, so it needn't be nearer the real one than the gap without."], "caution": "Some of these results are doubtful; see the notes after them.", "structure": {"cell": {"a": 4.604, "b": 7.179, "c": 10.323, "alpha": 105.5, "beta": 112.65, "gamma": 89.67}, "sites": [["Tl", "2i", 0.1689, 0.1976, 0.4181], ["H", "2i", 0.1628, 0.7125, 0.8987], ["P", "2i", 0.0415, 0.6656, 0.2387], ["P", "2i", 0.5475, 0.164, 0.865], ["O", "2i", 0.0435, 0.5394, 0.7732], ["O", "2i", 0.245, 0.2593, 0.8797], ["O", "2i", 0.1495, 0.8117, 0.3853], ["O", "2i", 0.473, -0.0212, 0.7485], ["O", "2i", 0.2976, 0.6637, 0.168], ["O", "2i", 0.2401, 0.8428, 0.9809]], "relaxed_in": "r²SCAN", "starting_structure": "a guess, made by putting other elements into another crystal's structure, and relaxing or resizing it with learned potentials"}, "values": {"filled_shells": {"Tl 6s": {"electrons_per_atom": 1.9, "centre_eV": -1.95, "lower_mark_eV": -4.6, "upper_mark_eV": -0.2}, "Tl 6p": {"electrons_per_atom": 0.4, "centre_eV": -2.96, "lower_mark_eV": -5.6, "upper_mark_eV": -0.6}, "H 1s": {"electrons_per_atom": 0.4, "centre_eV": -8.34, "lower_mark_eV": -10.1, "upper_mark_eV": -5.0}, "P 3p": {"electrons_per_atom": 1.2, "centre_eV": -6.22, "lower_mark_eV": -10.4, "upper_mark_eV": -2.2}, "O 2p": {"electrons_per_atom": 5.0, "centre_eV": -3.46, "lower_mark_eV": -8.1, "upper_mark_eV": -1.1}}, "shares_within_0.3_eV_of_the_valence_band_top_percent": {"O 2p": 57, "Tl 6s": 36, "Tl 6p": 3, "P 3p": 1, "the rest": 2}, "shares_within_0.3_eV_of_the_conduction_band_bottom_percent": {"Tl 6p": 81, "O 2p": 4, "Tl 6s": 2, "H 1s": 1, "P 3p": 1, "the rest": 12}, "shares_of_the_highest_filled_state_percent": {"O 2p": 59, "Tl 6s": 36, "Tl 6p": 2, "P 3p": 1, "the rest": 2}, "shares_of_the_lowest_empty_state_percent": {"Tl 6p": 79, "O 2p": 3, "H 1s": 1, "Tl 6s": 1, "the rest": 15}}, "ground_state": {"method": "r²SCAN", "program": "our DFT code", "energy_above_hull_meV_per_atom": 0, "magnetic_order": "none"}, "notes_on_the_results": {"notes": ["What a shell has below the lowest energy that is counted, as in the 2s bands of N, O and F, is left out, so its count can be short. That limit may run through a band here, so the marks and centres of H 1s and P 3p may depend on it.", "The remaining notes are on the crystal's structure and ground state.", "The crystal's relaxation moved far from the starting structure."]}, "run_times": {"this_property": ["Our DFT code, r²SCAN single point with density of states (20 atoms, 72 k-points, 576-point k-mesh for the density of states): 65 s on 16 vCPUs (Intel Xeon)."]}}